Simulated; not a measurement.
{"formula": "Ca3YAs3", "space_group": "P2_13", "property": "phonon spectrum", "method": {"name": "harmonic phonons by finite displacements in r²SCAN", "program": "The DFT code for the forces and phonopy 4.13 for the interpolation, with our own scripts for the force constants and sums", "known_error": "In our tests of r²SCAN on insulators without moments, the highest optical frequency at Γ, without any longitudinal shift, was typically 1.3% from the measured one (91 crystals) and the entropy at 298 K 1.2% (62), with nine in ten within about 6 and 4%, but one soft polar mode was 30% too low."}, "notes": ["The force constants are from frozen waves at 4 distinct wavevectors, on a superlattice that is at least 17 Å across.", "The LO–TO splitting is from Born charges and ε∞ found by perturbation theory with r²SCAN.", "The optical frequencies at Γ are without the shift of the longitudinal modes.", "The sums over the modes are given whether or not the crystal survives to each temperature, and leave out anharmonicity and thermal expansion.", "An instability between the calculated wavevectors could be missed, as could a weak one to a uniform strain.", "The Debye temperature is that of a Debye spectrum with the same mean frequency, and can lie far from the usual one, which rests on the sound waves.", "The dispersion's lines are in the reciprocal axes of the conventional cell, and run from Γ up to the wave that doubles the primitive cell. A point with * is interpolated, which is least sure for the lowest branches, and can make a real mode imaginary. At ζ = 0 the longitudinal modes have their shift for that direction.", "The remaining notes are on the crystal's structure and ground state.", "The gap in r²SCAN is typically 20 to 30% too narrow, by our tests."], "values": {"has_imaginary_modes": false, "highest_frequency_cm-1": 248, "optical_frequencies_at_gamma_cm-1": [68, 68, 76, 76, 76, 80, 80, 87, 87, 87, 90, 91, 91, 91, 98, 98, 98, 106, 106, 107, 108, 108, 108, 125, 125, 125, 129, 129, 129, 129, 130, 130, 130, 142, 161, 161, 161, 171, 171, 171, 173, 173, 175, 175, 175, 179, 179, 179, 180, 182, 182, 182, 188, 188, 188, 189, 189, 192, 192, 192, 194, 194, 195, 195, 195, 195, 201, 202, 202, 202, 217, 217, 217, 227, 227, 227, 230, 230, 232, 232, 232], "highest_longitudinal_frequency_at_gamma_cm-1": 246, "frequencies_at_zone_boundary_cm-1": {"X": [46, 46, 47, 47, 72, 72, 81, 81, 86, 86, 88, 88, 90, 90, 100, 100, 102, 102, 109, 109, 110, 110, 112, 112, 114, 114, 119, 119, 122, 122, 125, 125, 131, 131, 137, 137, 143, 143, 151, 151, 152, 152, 156, 156, 169, 169, 173, 173, 175, 175, 180, 180, 188, 188, 189, 189, 190, 190, 191, 191, 193, 193, 195, 195, 196, 196, 202, 202, 206, 206, 208, 208, 211, 211, 218, 218, 222, 222, 229, 229, 242, 242, 246, 246], "M": [61, 61, 62, 62, 77, 77, 79, 79, 91, 91, 95, 95, 100, 100, 101, 101, 106, 106, 108, 108, 110, 110, 114, 114, 121, 121, 122, 122, 124, 124, 125, 125, 134, 134, 136, 136, 143, 143, 143, 143, 148, 148, 152, 152, 156, 156, 158, 158, 163, 163, 169, 169, 175, 175, 185, 185, 192, 192, 193, 193, 195, 195, 199, 199, 204, 204, 204, 204, 207, 207, 211, 211, 221, 221, 221, 221, 226, 226, 228, 228, 245, 245, 247, 247], "R": [81, 81, 81, 81, 84, 84, 84, 84, 95, 95, 95, 95, 96, 96, 96, 96, 106, 106, 106, 106, 117, 117, 117, 117, 124, 124, 124, 124, 125, 125, 125, 125, 134, 134, 134, 134, 142, 142, 142, 142, 150, 150, 150, 150, 152, 152, 152, 152, 162, 162, 162, 162, 169, 169, 169, 169, 175, 175, 175, 175, 206, 206, 206, 206, 207, 207, 207, 207, 213, 213, 213, 213, 224, 224, 224, 224, 236, 236, 236, 236, 243, 243, 243, 243]}, "dispersion_cm-1": {"(ζ, 0, 0)": {"ζ = 0": [0, 0, 0, 68, 68, 76, 76, 76, 80, 80, 87, 87, 88, 90, 91, 91, 91, 98, 98, 98, 106, 106, 107, 107, 107, 116, 125, 125, 125, 129, 129, 129, 130, 130, 130, 133, 142, 161, 161, 164, 171, 171, 171, 173, 173, 175, 175, 175, 179, 179, 179, 180, 182, 182, 182, 188, 188, 189, 189, 192, 192, 192, 194, 194, 194, 195, 195, 195, 201, 202, 202, 202, 216, 217, 217, 226, 227, 227, 230, 230, 232, 232, 232, 246], "ζ = 1/4*": [24, 24, 48, 63, 66, 73, 73, 80, 82, 84, 87, 88, 90, 93, 94, 96, 98, 98, 101, 105, 107, 109, 109, 109, 110, 117, 122, 123, 124, 126, 127, 129, 130, 130, 132, 133, 145, 154, 155, 156, 162, 162, 165, 167, 169, 171, 174, 174, 175, 175, 178, 180, 185, 185, 188, 188, 189, 189, 190, 191, 193, 194, 194, 194, 195, 197, 198, 201, 201, 204, 206, 209, 211, 215, 219, 219, 222, 226, 228, 231, 238, 238, 239, 248], "ζ = 1/2": [46, 46, 47, 47, 72, 72, 81, 81, 86, 86, 88, 88, 90, 90, 100, 100, 102, 102, 109, 109, 110, 110, 112, 112, 114, 114, 119, 119, 122, 122, 125, 125, 131, 131, 137, 137, 143, 143, 151, 151, 152, 152, 156, 156, 169, 169, 173, 173, 175, 175, 180, 180, 188, 188, 189, 189, 190, 190, 191, 191, 193, 193, 195, 195, 196, 196, 202, 202, 206, 206, 208, 208, 211, 211, 218, 218, 222, 222, 229, 229, 242, 242, 246, 246]}, "(ζ, ζ, 0)": {"ζ = 0": [0, 0, 0, 68, 68, 76, 76, 76, 80, 80, 87, 87, 88, 90, 91, 91, 91, 98, 98, 98, 106, 106, 107, 107, 107, 116, 125, 125, 125, 129, 129, 129, 130, 130, 130, 133, 142, 161, 161, 164, 171, 171, 171, 173, 173, 175, 175, 175, 179, 179, 179, 180, 182, 182, 182, 188, 188, 189, 189, 192, 192, 192, 194, 194, 194, 195, 195, 195, 201, 202, 202, 202, 216, 217, 217, 226, 227, 227, 230, 230, 232, 232, 232, 246], "ζ = 1/4*": [34, 43, 61, 65, 66, 71, 75, 80, 83, 85, 88, 89, 93, 94, 98, 98, 99, 103, 104, 105, 107, 109, 110, 112, 114, 117, 120, 123, 124, 124, 127, 128, 131, 131, 133, 133, 146, 150, 151, 154, 157, 159, 160, 163, 164, 165, 167, 168, 171, 174, 175, 177, 179, 179, 184, 187, 189, 190, 192, 192, 193, 195, 196, 198, 199, 199, 200, 202, 205, 206, 209, 211, 212, 216, 217, 221, 225, 226, 232, 233, 237, 240, 240, 247], "ζ = 1/2": [61, 61, 62, 62, 77, 77, 79, 79, 91, 91, 95, 95, 100, 100, 101, 101, 106, 106, 108, 108, 110, 110, 114, 114, 121, 121, 122, 122, 124, 124, 125, 125, 134, 134, 136, 136, 143, 143, 143, 143, 148, 148, 152, 152, 156, 156, 158, 158, 163, 163, 169, 169, 175, 175, 185, 185, 192, 192, 193, 193, 195, 195, 199, 199, 204, 204, 204, 204, 207, 207, 211, 211, 221, 221, 221, 221, 226, 226, 228, 228, 245, 245, 247, 247]}, "(ζ, ζ, ζ)": {"ζ = 0": [0, 0, 0, 68, 68, 76, 76, 76, 80, 80, 87, 87, 88, 90, 91, 91, 91, 98, 98, 98, 106, 106, 107, 107, 107, 116, 125, 125, 125, 129, 129, 129, 130, 130, 130, 133, 142, 161, 161, 164, 171, 171, 171, 173, 173, 175, 175, 175, 179, 179, 179, 180, 182, 182, 182, 188, 188, 189, 189, 192, 192, 192, 194, 194, 194, 195, 195, 195, 201, 202, 202, 202, 216, 217, 217, 226, 227, 227, 230, 230, 232, 232, 232, 246], "ζ = 1/4*": [49, 49, 69, 71, 72, 73, 79, 80, 83, 85, 87, 88, 95, 99, 99, 101, 101, 104, 106, 107, 107, 110, 111, 114, 117, 118, 119, 120, 124, 125, 127, 128, 130, 132, 133, 133, 147, 148, 150, 150, 153, 156, 157, 159, 162, 164, 164, 166, 166, 170, 171, 174, 174, 177, 178, 184, 185, 185, 187, 189, 196, 198, 200, 200, 201, 201, 204, 206, 206, 208, 210, 212, 214, 217, 219, 222, 227, 232, 235, 237, 238, 240, 241, 244], "ζ = 1/2": [81, 81, 81, 81, 84, 84, 84, 84, 95, 95, 95, 95, 96, 96, 96, 96, 106, 106, 106, 106, 117, 117, 117, 117, 124, 124, 124, 124, 125, 125, 125, 125, 134, 134, 134, 134, 142, 142, 142, 142, 150, 150, 150, 150, 152, 152, 152, 152, 162, 162, 162, 162, 169, 169, 169, 169, 175, 175, 175, 175, 206, 206, 206, 206, 207, 207, 207, 207, 213, 213, 213, 213, 224, 224, 224, 224, 236, 236, 236, 236, 243, 243, 243, 243]}}, "density_of_states": {"bin_width_cm-1": 20, "percent_of_modes": [0, 1, 2, 5, 10, 13, 11, 10, 11, 12, 13, 7, 4]}, "mean_frequency_cm-1": 153, "mean_frequency_by_element_cm-1": {"Ca": 175, "Y": 129, "As": 139}, "debye_temperature_of_the_mean_frequency_K": 294, "widest_gap_cm-1": 0, "zero_point_energy_meV_per_atom": 28.5, "vibrational_free_energy_meV_per_atom": {"50 K": 28, "100 K": 24, "200 K": 4, "298 K": -27, "600 K": -165, "1000 K": -408}, "vibrational_entropy_J_per_K_mol_atoms": {"50 K": 3.3, "100 K": 11.7, "200 K": 25.6, "298 K": 34.8, "600 K": 51.8, "1000 K": 64.5}, "isochoric_heat_capacity_J_per_K_mol_atoms": {"50 K": 7.5, "100 K": 16.8, "200 K": 22.4, "298 K": 23.7, "600 K": 24.6, "1000 K": 24.8}, "isochoric_specific_heat_at_298_K_J_per_g_K": 0.383, "mean_on_site_force_constant_N_per_m": {"Ca": 78, "Y": 100, "As": 95}, "rms_displacement_along_one_axis_at_298_K_Å": {"Ca": 0.098, "Y": 0.093, "As": 0.091}, "rms_displacement_along_one_axis_at_0_K_Å": {"Ca": 0.052, "Y": 0.042, "As": 0.043}}, "structure": {"cell": {"a": 8.872}, "sites": [["Ca", "4a", 0.0667, 0.0667, 0.0667], ["Ca", "4a", 0.5707, 0.5707, 0.5707], ["Ca", "4a", 0.8141, 0.8141, 0.8141], ["Y", "4a", 0.3152, 0.3152, 0.3152], ["As", "12b", 0.0058, 0.2495, 0.38]], "relaxed_in": "r²SCAN", "starting_structure": "a guess, made by putting other elements into another crystal's structure, and relaxing or resizing it with learned potentials"}, "ground_state": {"method": "r²SCAN", "program": "dft", "energy_above_hull_meV_per_atom": 4, "magnetic_order": "none"}, "notes_on_the_results": {"notes": ["The zone's boundary is listed only where a wave doubles the cell. The softest mode there has 49% of its kinetic energy on As, 26% on Y and 25% on Ca, and moves the atoms mostly across the wavevector.", "The spectrum has no gap wider than 6 cm⁻¹."]}, "run_times": {"this_property": ["r²SCAN single point (28 atoms, 32 k-points): 47 s on 4 vCPUs (Intel Xeon).", "r²SCAN single point, 63 runs: from 13 s (28 atoms, 32 k-points) to 96 s (56 atoms, 16 k-points) on 16 vCPUs, summing to 51 min.", "r²SCAN DFPT permittivity and Born charges with their ground state (28 atoms, 32 k-points, further k-points of its own for the field's response): 79 s on 16 vCPUs (Intel Xeon).", "phonopy, phonon spectrum and thermal properties from given force constants (28 atoms): 4 s on 4 vCPUs (Intel Xeon).", "phonopy, phonon density of states from given force constants (28 atoms): 2 s on 4 vCPUs (Intel Xeon).", "phonopy, phonon dispersion from given force constants (28 atoms): 1 s on 4 vCPUs (AMD EPYC).", "Together these used 14 vCPU-hours."]}}